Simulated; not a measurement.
{"formula": "YPd3Sn2", "space_group": "P6_3/mmc", "property": "plasma frequency and Fermi velocity", "method": {"name": "r²SCAN", "program": "The DFT code and BoltzTraP2 26.3.1", "known_error": "In our tests on 28 metals, its plasma frequencies missed the measured ones by 13% in the median and were mostly too high, most of all in the magnets Fe and FeSn, at 1.7 and 2.6 times the measured."}, "notes": ["BoltzTraP2 interpolated the bands from 1232 irreducible k-points. The sums over the Fermi surface are at 300 K, without spin–orbit coupling. The plasma frequency is Drude's, unscreened. All electrons are taken to have one mean free path λ, which isn't calculated. Correlations that make electrons heavier are left out."], "structure": {"cell": {"a": 4.594, "c": 12.68}, "sites": [["Y", "2b", 0, 0, 0.25], ["Pd", "2a", 0, 0, 0], ["Pd", "4f", "1/3", "2/3", 0.1302], ["Sn", "4f", "1/3", "2/3", 0.5896]], "relaxed_in": "r²SCAN", "starting_structure": "a guess, made by putting other elements into another crystal's structure, and relaxing or resizing it with learned potentials"}, "values": {"plasma_frequency_eV": 4.97, "rms_fermi_velocity_1e5_m_per_s": 5.87, "resistivity_times_mean_free_path_1e-16_ohm_m2": 12.8, "lowest_plasma_frequency_eV": 4.66, "highest_plasma_frequency_eV": 5.12, "resistivity_times_mean_free_path_along_best_axis_1e-16_ohm_m2": 12.5, "resistivity_times_mean_free_path_along_worst_axis_1e-16_ohm_m2": 13.4}, "ground_state": {"method": "r²SCAN", "program": "dft", "energy_above_hull_meV_per_atom": 22, "magnetic_order": "none"}, "notes_on_the_results": {"notes": ["The plasma frequency is 5.12 eV in the ab plane and 4.66 along c, with a root mean square of 4.97. On their own k-mesh, these sums have 0.53 states per eV and atom at the Fermi level.", "The resistivity times λ is 12.5 × 10⁻¹⁶ Ω m² in the ab plane and 13.4 along c, with a harmonic mean of 12.8."]}, "run_times": {"this_property": ["r²SCAN single point with band energies (12 atoms, 243 k-points, bands at 42 k-points): 21 s on 4 vCPUs (AMD EPYC).", "r²SCAN single point with band energies, 9 runs (12 atoms, 243 k-points): from 12 s (bands at 96 k-points) to 31 s (bands at 616 k-points) on 16 vCPUs (AMD EPYC), summing to 3.5 min.", "BoltzTraP2, band interpolation and Boltzmann transport, 5 runs (12 atoms, 9 bands): from 7 s (42 irreducible k-points) to 18 s (1,232 irreducible k-points) on 4 vCPUs (AMD EPYC), summing to 53 s.", "Together these used 60 vCPU-minutes."]}}